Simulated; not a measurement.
{"formula": "La4SnP2", "space_group": "I-42d", "property": "plasma frequency and Fermi velocity", "method": {"name": "r²SCAN+rVV10", "program": "The DFT code and BoltzTraP2 26.3.1", "known_error": "In our tests on 28 metals, its plasma frequencies missed the measured ones by 13% in the median and were mostly too high, most of all in the magnets Fe and FeSn, at 1.7 and 2.6 times the measured."}, "notes": ["BoltzTraP2 interpolated the bands from 138 irreducible k-points. The sums over the Fermi surface are at 300 K, without spin–orbit coupling. The plasma frequency is Drude's, unscreened. All electrons are taken to have one mean free path λ, which isn't calculated. Correlations that make electrons heavier are left out.", "These are the figures of the magnetic order that is given, and can change much with that order."], "caution": "The crystal's structure or ground state is in some doubt; see the notes after the results.", "values": {"plasma_frequency_eV": 1.76, "rms_fermi_velocity_1e5_m_per_s": 2.03, "resistivity_times_mean_free_path_1e-16_ohm_m2": 34.7, "lowest_plasma_frequency_eV": 1.58, "highest_plasma_frequency_eV": 2.08, "resistivity_times_mean_free_path_along_best_axis_1e-16_ohm_m2": 27.5, "resistivity_times_mean_free_path_along_worst_axis_1e-16_ohm_m2": 39.9, "spin_polarisation_of_current_percent": -13}, "structure": {"cell": {"a": 9.326, "c": 9.212}, "sites": [["La", "16e", 0.0605, 0.1709, 0.3187], ["Sn", "4a", 0, 0, 0], ["P", "8d", 0.3704, 0.25, 0.125]], "relaxed_in": "r²SCAN+rVV10", "starting_structure": "a guess, made by putting other elements into another crystal's structure, and relaxing or resizing it with learned potentials"}, "ground_state": {"method": "r²SCAN+rVV10", "program": "dft", "energy_above_hull_meV_per_atom": 77, "magnetic_order": "ferromagnetic", "kind_of_order_is_decided_in_this_method": false}, "notes_on_the_results": {"notes": ["The plasma frequency is 1.58 eV in the ab plane and 2.08 along c, with a root mean square of 1.76.", "The resistivity times λ is 39.9 × 10⁻¹⁶ Ω m² in the ab plane and 27.5 along c, with a harmonic mean of 34.7.", "The mean plasma frequency is 1.16 eV for the majority spin and 1.33 eV for the minority spin, which add in squares. In these sums the two spins have 0.40 and 0.42 states per eV and atom, with root-mean-square velocities of 1.92 and 2.13 × 10⁵ m/s. With one relaxation time, the current's spin polarisation is 13%, in favour of the minority spin.", "The remaining notes are on the crystal's structure and ground state.", "The magnetic order is undecided, since a rougher run with opposed spins, which are slight within the atomic spheres, ended near or below parallel spins and wasn't followed up. DFT often gives a metal weak moments that the real one lacks, so this one's may not be real."]}, "run_times": {"this_property": ["r²SCAN+rVV10 single point with band energies, 5 runs (14 atoms, 6×6×6 k-mesh, spin-polarised): from 33 s (bands at 59 k-points) to 3.7 min (bands at 320 k-points) on 16 vCPUs, summing to 7.7 min.", "BoltzTraP2, band interpolation and Boltzmann transport, 3 runs (14 atoms): from 2 s (14 bands, 27 irreducible k-points) to 3 s (13 bands, 138 irreducible k-points) on 4 vCPUs (AMD EPYC), summing to 7 s.", "Together these used 2.0 vCPU-hours."]}}